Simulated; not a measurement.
{"reaction": "WH2Cp2 + Br → WHCp2 + HBr", "what": "Abstraction in the gas: Br takes H from W.", "abbreviations": {"Cp": "cyclopentadienyl, C5H5"}, "about": "One reaction of two uncharged molecules in the gas. The first is a precursor for atomic layer or chemical vapour deposition, a fragment of one or the product of its earlier exchanges, and the other a co-reactant, etchant, by-product or radical that it may meet. Such reactions run where doses overlap, and are only analogues of those on a surface. The reaction was listed by rule, so the same pair may react faster in another way, and its molecules may never have been made. Each is taken as a monomer, though some, such as BH3 and many of Al's, dimerise. Formulas show which atoms are joined, and no multiple bonds.", "method": {"program": "PySCF 2.15.1, in Gaussian basis sets with density fitting. Elements beyond Kr have scalar-relativistic core potentials, and lighter ones no relativity.", "search": "The learned potential OrbMol-v2 searched each molecule's shapes, conformers and spins. It sought the path from random guesses with the bonds half made, and by drawing the free molecules together, and followed each saddle down on both sides. Isomers of one complex are taken to interconvert freely.", "structures": "The lowest few forms of each molecule and the lowest path's saddles were relaxed in ωB97X-D3(BJ), in def2-TZVP with def2-SVP on C and H. So were that path's intermediates, and the reactants' complex and the deepest one where the potential binds them by over 34 kJ/mol, in one whole spin. That functional also gave the harmonic vibrations (by finite differences), the dipoles, the Mayer bond orders and the Hirshfeld charges, whose free atoms are spherical, spin-restricted Hartree–Fock ones.", "energies": "Single points on those structures in def2-TZVPD, with no counterpoise correction. ωB97M-V is the main method, and each molecule has the spin that is lowest in it. Open shells are unrestricted, and so is a singlet saddle, pair's complex or molecule with a partly filled d shell, where ωB97X-D3(BJ) finds that lower. Those states were tested for stability only in that functional, from which the others start. The d⁰ molecules of Cr, Ru and Os were tested too, unless a doubt says otherwise, but are taken as open shells only where all four functionals prefer that by 8 kJ/mol or more, since exact exchange favours it. Other singlet molecules are restricted and untested. r²SCAN has no exact exchange, and usually puts barriers too low. Spin–orbit coupling is left out, but for the levels of free O, OH and halogen atoms, which are from separate first-order PBE0 runs in our DFT code.", "thermal_terms": "Ideal gases at 1 bar, of rigid rotors with unscaled harmonic vibrations, each in one conformer. The entropy of modes under about 100 cm⁻¹ is damped by Grimme's formula. All the methods share these terms.", "rates": "Transition-state theory from the free reactants over each saddle, with Eckart's tunnelling. That is in series with their meeting, as hard spheres 5 Å across, and with the products' parting, by detailed balance with such a meeting (or for a single product, with its falling apart at kT/h). They're forward rates, in the limit of high pressure, with any complex in a steady state. An error of 10 kJ/mol changes one eightfold at 300 °C. The shared entropies' error can be tenfold too, and isn't in the spread."}, "known_errors": ["Against measurements on small molecules, ωB97M-V missed three of our five marks. Its reaction enthalpies are off by 7 kJ/mol on average (8%) in 27 cases with no transition metal, which passed, and by 20 (24%) in 14 with one, which missed. Its 16 rates of abstraction are off threefold on average, which passed. Its 12 other rates are off twentyfold, and their changes between like cases by 106%, which missed. The worst are its only two of transition metals: Ti(NMe2)4 with NH3 is ten million times too slow, for no known reason, and Fe(CO)4 with H2, which changes spin, 20,000 times too fast. Its 20 activation energies are off by 7 kJ/mol (42%), which missed. In that order CCSD(T), which lacks that Ti case, is off by 6%, 16%, elevenfold, eightfold and 21%. Four more cases have no calculated rate. Nearly all the rates are of silanes and germanes, and none is of Mo, W, Ru, Rh or Ir, nor of an exchange between centres, a silylation, an addition to an oxo or a transfer of O.", "In 47 random cases with a rate, most of them small, a separate search from other random starts gave one over ten times higher in 1 (2%), by 300,000 times, and over ten times lower in 2.", "DFT refines only the potential's lowest saddle for a stage, unless that fails. "], "molecules": {"WH2Cp2": {"spin": "singlet", "reacting_bonds": ["W–H 1.70 Å, order 0.90"], "charges_e": ["W +0.17"], "dipole_D": 1.55, "symmetry_number": 2}, "Br": {"spin": "doublet", "dipole_D": 0.0, "symmetry_number": 1}, "WHCp2": {"spin": "doublet", "charges_e": ["W +0.20"], "dipole_D": 1.03, "symmetry_number": 2}, "HBr": {"spin": "singlet", "reacting_bonds": ["Br–H 1.42 Å, order 0.99"], "charges_e": ["Br -0.10"], "dipole_D": 0.95, "symmetry_number": 1}}, "reaction_enthalpy_at_298_K_kJ_mol": {"ωB97M-V": -55.4, "PW6B95-D3(BJ)": -56.3, "PBE0-D3(BJ)": -61.4, "r²SCAN-D4": -64.1, "range": "8.7 kJ/mol, 15% of their mean size", "signs": "agree"}, "of_which_zero_point_kJ_mol": -9.9, "reaction_entropy_at_298_K_J_mol_K": 33.9, "ωB97M-V_reaction_free_energy_at_1_bar_kJ_mol": {"100 °C": -67.9, "200 °C": -71.0, "300 °C": -74.2, "400 °C": -77.2}, "paths": [{"whole_spin": "doublet", "tries": 224, "path": "The lowest found. A lower one may exist.", "stages": [{"saddle_between": "the reactants' complex and the products' complex, by descents in DFT", "imaginary_mode_cm-1": "152i", "enthalpy_over_the_free_reactants_at_298_K_kJ_mol": {"ωB97M-V": -80.5, "PW6B95-D3(BJ)": -87.3, "PBE0-D3(BJ)": -103.2, "r²SCAN-D4": -110.7, "range": "30.2 kJ/mol, 32% of their mean size", "signs": "agree"}, "of_which_zero_point_kJ_mol": -7.9, "entropy_at_298_K_J_mol_K": -113.3, "parting": ["W–H 1.86 Å, order 0.49"], "forming": ["Br–H 1.87 Å, order 0.38"], "other_bonds_between_the_two": ["W–Br 3.73 Å, order 0.13"], "charge_on_the_first_reactants_atoms_e": 0.5, "spin_on_them": 1.01, "structure_Å": "W 0.00 0.00 0.00; C -0.90 1.54 1.40; H -1.92 1.91 1.26; C 0.27 2.12 0.84; H 0.33 2.99 0.18; C 1.38 1.34 1.29; H 2.42 1.52 1.02; C 0.90 0.30 2.13; H 1.50 -0.47 2.62; C -0.52 0.42 2.20; H -1.19 -0.23 2.77; C -1.57 -1.66 -0.22; H -2.09 -2.08 0.64; C -1.98 -0.53 -0.98; H -2.87 0.07 -0.81; C -1.03 -0.32 -2.03; H -1.04 0.46 -2.78; C -0.03 -1.33 -1.90; H 0.84 -1.44 -2.54; C -0.37 -2.16 -0.79; H 0.21 -3.02 -0.43; H 0.39 1.30 -1.28; H 1.56 -0.02 -0.67; Br 0.74 2.61 -2.56"}], "lowest_complexes_found": [{"what": "the reactants' complex", "enthalpy_over_the_free_reactants_at_298_K_kJ_mol": {"ωB97M-V": -112.0, "PW6B95-D3(BJ)": -124.0, "PBE0-D3(BJ)": -124.5, "r²SCAN-D4": -132.7, "range": "20.7 kJ/mol, 17% of their mean size", "signs": "agree"}, "entropy_at_298_K_J_mol_K": -112.3, "parting": ["W–H 1.69 Å, order 0.87"], "forming": ["Br–H 2.71 Å, order 0.00"], "other_bonds_between_the_two": ["W–Br 3.17 Å, order 0.56"], "charge_on_the_first_reactants_atoms_e": 0.47, "spin_on_them": 0.74}]}], "rates": {"°C": [100, 200, 300, 400], "log10_rate_constant_cm3_per_molecule_and_s": {"ωB97M-V": [-9.6, -9.5, -9.5, -9.4], "PW6B95-D3(BJ)": [-9.6, -9.5, -9.5, -9.4], "PBE0-D3(BJ)": [-9.6, -9.5, -9.5, -9.4], "r²SCAN-D4": [-9.6, -9.5, -9.5, -9.4], "range": [0.0, 0.0, 0.0, 0.0]}, "ωB97M-V_log10_chance_per_collision": [0.0, 0.0, 0.0, 0.0], "ωB97M-V_limited_at_300_°C_by": "the reactants' meeting, so this is only a ceiling, and the need to line up can make the real rate far lower", "ωB97M-V_tunnelling_factor_at_the_highest_saddle": [1.0, 1.0, 1.0, 1.0]}, "doubts": ["An open 5d shell has strong spin–orbit coupling, which is left out, and can move these energies by tens of kJ/mol.", "Some of these results are doubtful; see the notes after them."], "notes_on_the_results": {"doubts": ["Its highest saddle lies below the free reactants in electronic energy, where transition-state theory overstates the rate. No barrier was sought on the way into the complex before it."]}, "run_times": ["search over shapes, conformers and spins, with the learned potential OrbMol-v2, 3 runs (2 to 23 atoms): 14 to 240 s each on 4 vCPUs (AMD EPYC).", "ωB97X-D3(BJ) relaxations and vibrations, and single points in four functionals, in PySCF, 2 runs (22 to 23 atoms): 2,770 to 3,398 s each on 8 vCPUs (AMD EPYC, Intel Xeon).", "ωB97X-D3(BJ) relaxations and vibrations, and single points in four functionals, in PySCF, 2 runs (1 to 2 atoms): 7 to 10 s each on 4 vCPUs (AMD EPYC).", "search for a reaction's path, with the learned potential OrbMol-v2, 2 runs (24 atoms): 620 to 1,078 s each on 16 vCPUs (AMD EPYC, Intel Xeon).", "ωB97X-D3(BJ) saddle search and vibrations, and single points in four functionals, in PySCF (24 atoms): 8,384 s on 8 vCPUs (AMD EPYC).", "ωB97X-D3(BJ) relaxation of a complex, its vibrations, and single points in four functionals, in PySCF (24 atoms): 6,985 s on 8 vCPUs (AMD EPYC)."]}